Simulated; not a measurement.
{"material": "Fm-3m AgCl(100) on Fm-3m GeTe(100)", "family": "junctions of semiconductors and insulators", "design": {"substrate": "GeTe Fm-3m", "film": "AgCl", "fit": 1}, "method": "One abrupt interface between two stoichiometric slabs in vacuum, at 0 K, with the film strained to the substrate. Indices are on the axes of each space group's standard setting. Each crystal was relaxed beforehand in r²SCAN+rVV10 in VASP. The learned potential PET-MAD ranked its faces and endings, and with D3 chose the arrangement, and but for magnetic metals and some other magnets set the film's thinning and inner displacements and each slab's far face, which DFT holds as they are. r²SCAN+rVV10 in our DFT code (PAW, 480 eV, dipole correction) relaxed up to 6 Å on each side of the interface, and the same atoms of each slab alone, for up to three pairs of endings. The values are those of the pair with the highest work of separation less the cost of its two cuts, which is the potential's less what the bare slabs gain in DFT. Band edges are those of the unstrained bulk crystals in HSE06, plus any spin–orbit shift from r²SCAN in VASP, lined up by the atoms' potentials in each slab's middle, and followed to the interface along any field there.", "check_against_measurements": {"summary": "The valence offsets were compared with published measurements on 103 pairs, whatever face was measured, and the conduction offsets on 40, many of them derived from measured gaps. They were 0.91 and 0.93 eV off (root mean square). Half of the valence offsets were within 0.38 eV, but 19 missed by over 1 eV, and the worst by 3.9 eV. Sorted afterwards, those with a face that is said to be made neutral by a partly filled plane, or with a warning of a field, did no better than predicting no change, and those with a gap of over 6 eV were about 1.2 eV off. The work and the dipole are unchecked. About a fifth of the library was added after this comparison: most of its magnets, ordered alloys and semimetals, every crystal of over 24 atoms, and those with Pr, Nd or a noble gas.", "properties": {"valence offset": {"bar": "missed, with a mean error in a change of 0.92 eV, against a bar of 0.35 and 1.76 for predicting no change", "least_change_taken_as_resolved": "0.95 eV"}, "conduction offset": {"bar": "missed, with a mean error in a change of 0.70 eV, against a bar of 0.35 and 1.42 for predicting no change", "least_change_taken_as_resolved": "0.95 eV"}}}, "known_limit": "Our DFT code often warns that a k-mesh, which is shifted off Γ, lacks the crystal's symmetry. For 107 bulk crystals with that warning, the HSE06 gaps were within 0.1 eV of VASP's. Its effect on the slabs is untested.", "warnings": ["Spin–orbit coupling may close or invert GeTe's gap, which these edges don't allow for, so they may be out by a few tenths of an eV.", "Nothing tests how far the two crystals would react in time, or whether this interface could be grown. Other faces, endings or oxygen contents can give very different values."], "substrate": {"formula": "GeTe", "space_group": "Fm-3m", "lattice_lengths_A": [5.945, 5.945, 5.945], "face": "(100)", "cells_in_the_ending": 1, "outer_planes_before_relaxing": "GeTe, GeTe at 3.0 Å", "on_the_relaxed_bare_face": "each element's outermost atom lies at a depth of 0.0 Å for Te and 0.2 Å for Ge", "hse06_gap_eV": 0.28, "r2scan_rvv10_gap_without_spin_orbit_coupling_eV": 0.12, "spin_orbit_coupling_included": true, "bare_ionisation_energy_eV": 4.28, "bare_electron_affinity_eV": 4.0}, "film": {"formula": "AgCl", "space_group": "Fm-3m", "lattice_lengths_A": [5.502, 5.502, 5.502], "face": "(100)", "cells_in_the_ending": 1, "outer_planes_before_relaxing": "AgCl, AgCl at 2.8 Å", "on_the_relaxed_bare_face": "each element's outermost atom lies at a depth of 0.0 Å for Cl and 0.5 Å for Ag", "note": "The lattice lengths are the unstrained crystal's, and the bare levels the strained film's.", "hse06_gap_eV": 2.36, "r2scan_rvv10_gap_without_spin_orbit_coupling_eV": 1.42, "spin_orbit_coupling_included": true, "bare_ionisation_energy_eV": 6.38, "bare_electron_affinity_eV": 4.03}, "fit": "5 cells of AgCl(100) on 4 of GeTe(100), with [031] along [011], in 70.7 Å² and 144 atoms; the film is strained by −3.4% and −3.4% in the plane and +3.5% along its normal", "values": {"valence_offset_eV": -1.64, "conduction_offset_eV": 0.43, "work_of_separation_J_per_m2": 0.49, "shortest_distance_across_A": 2.89, "interface_dipole_eV": 0.46, "alignment": "straddling (type I), with the lower conduction edge in GeTe and the higher valence edge in GeTe"}, "standard_errors": {}, "definitions": {"valence_offset_eV": "The film's valence edge less the substrate's.", "conduction_offset_eV": "The film's conduction edge less the substrate's.", "work_of_separation_J_per_m2": "The energy to part the interface into two relaxed slabs, with the film still strained.", "shortest_distance_across_A": "The shortest distance between an atom of the substrate and one of the film.", "interface_dipole_eV": "How far joining raises the film's levels against the substrate's, from where a common vacuum level puts them."}, "search": ["the learned potential PET-MAD, with D3's dispersion, relaxed 32 placings, and has a work of separation of 0.48 J/m² for this one", "GeTe ends, before relaxing and in one cell of its face, in GeTe, GeTe at 3.0 Å", "AgCl ends, before relaxing and in one cell of its face, in AgCl, AgCl at 2.8 Å"], "other_endings": [], "bonding": "shortest distance across 2.89 Å (Ag–Ge, the film's atom first); contacts within 1.17 times their covalent radii and 0.7 Å of both atoms' shortest: Ag–Ge 1.4 per nm² at 2.89 Å, Ag–Te 5.7 per nm² at 2.94–3.27 Å", "structure": {"cell_A": [[8.407, 0.0, 0.0], [0.0, 8.407, 0.0], [0.0, 0.0, 57.6]], "symbols": "Ge Te Ge Te Ge Te Ge Te Ge Te Ge Te Ge Te Ge Te Ge Te Ge Te Ge Te Ge Te Ge Te Ge Te Ge Te Ge Te Ge Te Ge Te Ge Te Ge Te Ge Te Ge Te Ge Te Ge Te Ge Te Ge Te Ge Te Ge Te Ge Te Ge Te Ge Te Ge Te Ag Cl Ag Cl Ag Cl Ag Cl Ag Cl Ag Cl Ag Cl Ag Cl Ag Cl Ag Cl Ag Cl Ag Cl Ag Cl Ag Cl Ag Cl Ag Cl Ag Cl Ag Cl Ag Cl Ag Cl Ag Cl Ag Cl Ag Cl Ag Cl Ag Cl Ag Cl Ag Cl Ag Cl Ag Cl Ag Cl Ag Cl Ag Cl Ag Cl Ag Cl Ag Cl Ag Cl Ag Cl Ag Cl Ag Cl Ag Cl", "substrate_atoms": 64, "positions_from_the_learned_potential_A": [[2.1, 2.27, 6.95], [0.0, 8.29, 6.78], [8.4, 0.09, 9.61], [2.1, 2.0, 9.73], [2.1, 2.1, 12.75], [0.0, 0.0, 12.75], [0.0, 0.0, 15.72], [2.1, 2.1, 15.72], [2.1, 2.1, 18.7], [0.0, 0.0, 18.7], [0.0, 0.0, 21.67], [2.1, 2.1, 21.67], [2.09, 2.19, 24.7], [8.4, 8.29, 24.65], [8.4, 0.11, 27.44], [2.08, 1.97, 27.55], [2.1, 6.47, 6.95], [0.0, 4.08, 6.78], [8.4, 4.3, 9.61], [2.1, 6.2, 9.73], [2.1, 6.31, 12.75], [0.0, 4.2, 12.75], [0.0, 4.2, 15.72], [2.1, 6.31, 15.72], [2.1, 6.31, 18.7], [0.0, 4.2, 18.7], [0.0, 4.2, 21.67], [2.1, 6.31, 21.67], [2.1, 6.39, 24.69], [8.4, 4.09, 24.72], [8.4, 4.33, 27.55], [2.1, 6.17, 27.54], [6.31, 2.27, 6.95], [4.2, 8.29, 6.78], [4.2, 0.09, 9.61], [6.31, 2.0, 9.73], [6.31, 2.1, 12.75], [4.2, 0.0, 12.75], [4.2, 0.0, 15.72], [6.31, 2.1, 15.72], [6.31, 2.1, 18.7], [4.2, 0.0, 18.7], [4.2, 0.0, 21.67], [6.31, 2.1, 21.67], [6.29, 2.17, 24.71], [4.2, 8.29, 24.72], [4.19, 0.13, 27.54], [6.29, 1.93, 27.61], [6.31, 6.47, 6.95], [4.2, 4.08, 6.78], [4.2, 4.3, 9.61], [6.31, 6.2, 9.73], [6.31, 6.31, 12.75], [4.2, 4.2, 12.75], [4.2, 4.2, 15.72], [6.31, 6.31, 15.72], [6.31, 6.31, 18.7], [4.2, 4.2, 18.7], [4.2, 4.2, 21.67], [6.31, 6.31, 21.67], [6.31, 6.37, 24.69], [4.2, 4.09, 24.81], [4.21, 4.34, 27.69], [6.32, 6.17, 27.58], [6.82, 3.37, 50.44], [7.66, 5.89, 50.82], [7.68, 5.87, 48.01], [6.84, 3.35, 47.71], [6.8, 3.34, 44.93], [7.64, 5.86, 44.93], [7.64, 5.86, 42.09], [6.8, 3.34, 42.09], [6.8, 3.34, 39.24], [7.64, 5.86, 39.24], [7.64, 5.86, 36.4], [6.8, 3.34, 36.4], [6.86, 3.4, 33.58], [7.64, 5.92, 33.56], [7.66, 5.89, 30.18], [6.87, 3.44, 30.83], [0.09, 0.0, 50.44], [0.94, 2.53, 50.82], [0.96, 2.51, 48.01], [0.12, 8.4, 47.71], [0.07, 8.38, 44.93], [0.91, 2.5, 44.93], [0.91, 2.5, 42.09], [0.07, 8.38, 42.09], [0.07, 8.38, 39.24], [0.91, 2.5, 39.24], [0.91, 2.5, 36.4], [0.07, 8.38, 36.4], [0.12, 8.4, 33.41], [0.96, 2.48, 33.54], [0.97, 2.55, 30.2], [0.18, 8.37, 30.59], [3.46, 1.68, 50.44], [4.3, 4.21, 50.82], [4.32, 4.19, 48.01], [3.48, 1.67, 47.71], [3.44, 1.65, 44.93], [4.28, 4.18, 44.93], [4.28, 4.18, 42.09], [3.44, 1.65, 42.09], [3.44, 1.65, 39.24], [4.28, 4.18, 39.24], [4.28, 4.18, 36.4], [3.44, 1.65, 36.4], [3.49, 1.62, 33.56], [4.3, 4.17, 33.52], [4.29, 4.18, 30.5], [3.53, 1.62, 30.81], [5.14, 6.73, 50.44], [5.98, 0.84, 50.82], [6.0, 0.83, 48.01], [5.16, 6.71, 47.71], [5.12, 6.7, 44.93], [5.96, 0.81, 44.93], [5.96, 0.81, 42.09], [5.12, 6.7, 42.09], [5.12, 6.7, 39.24], [5.96, 0.81, 39.24], [5.96, 0.81, 36.4], [5.12, 6.7, 36.4], [5.11, 6.74, 33.59], [6.04, 0.86, 33.51], [6.04, 0.85, 30.37], [5.08, 6.75, 30.87], [1.77, 5.05, 50.44], [2.62, 7.57, 50.82], [2.64, 7.55, 48.01], [1.8, 5.03, 47.71], [1.75, 5.02, 44.93], [2.6, 7.54, 44.93], [2.6, 7.54, 42.09], [1.75, 5.02, 42.09], [1.75, 5.02, 39.24], [2.6, 7.54, 39.24], [2.6, 7.54, 36.4], [1.75, 5.02, 36.4], [1.75, 5.01, 33.58], [2.6, 7.53, 33.59], [2.72, 7.55, 30.0], [1.75, 5.0, 30.85]], "relaxed_positions_A": [[2.1, 2.27, 6.95], [0.0, 8.29, 6.78], [8.4, 0.09, 9.61], [2.1, 2.0, 9.73], [2.1, 2.1, 12.75], [0.0, 0.0, 12.75], [0.0, 0.0, 15.72], [2.1, 2.1, 15.72], [2.1, 2.1, 18.7], [0.0, 0.0, 18.7], [0.0, 0.0, 21.67], [2.1, 2.1, 21.67], [2.09, 2.24, 24.8], [8.41, 8.37, 24.63], [8.4, 0.17, 27.42], [2.07, 2.07, 27.6], [2.1, 6.47, 6.95], [0.0, 4.08, 6.78], [8.4, 4.3, 9.61], [2.1, 6.2, 9.73], [2.1, 6.31, 12.75], [0.0, 4.2, 12.75], [0.0, 4.2, 15.72], [2.1, 6.31, 15.72], [2.1, 6.31, 18.7], [0.0, 4.2, 18.7], [0.0, 4.2, 21.67], [2.1, 6.31, 21.67], [2.11, 6.45, 24.74], [8.4, 4.17, 24.68], [8.39, 4.39, 27.46], [2.09, 6.29, 27.56], [6.31, 2.27, 6.95], [4.2, 8.29, 6.78], [4.2, 0.09, 9.61], [6.31, 2.0, 9.73], [6.31, 2.1, 12.75], [4.2, 0.0, 12.75], [4.2, 0.0, 15.72], [6.31, 2.1, 15.72], [6.31, 2.1, 18.7], [4.2, 0.0, 18.7], [4.2, 0.0, 21.67], [6.31, 2.1, 21.67], [6.29, 2.22, 24.8], [4.21, 8.38, 24.67], [4.19, 0.2, 27.45], [6.31, 2.03, 27.61], [6.31, 6.47, 6.95], [4.2, 4.08, 6.78], [4.2, 4.3, 9.61], [6.31, 6.2, 9.73], [6.31, 6.31, 12.75], [4.2, 4.2, 12.75], [4.2, 4.2, 15.72], [6.31, 6.31, 15.72], [6.31, 6.31, 18.7], [4.2, 4.2, 18.7], [4.2, 4.2, 21.67], [6.31, 6.31, 21.67], [6.32, 6.43, 24.77], [4.2, 4.16, 24.81], [4.21, 4.43, 27.64], [6.34, 6.29, 27.6], [6.84, 3.38, 50.37], [7.69, 5.9, 50.75], [7.71, 5.88, 47.93], [6.87, 3.36, 47.63], [6.82, 3.35, 44.86], [7.66, 5.87, 44.86], [7.66, 5.87, 42.01], [6.82, 3.35, 42.01], [6.82, 3.35, 39.17], [7.66, 5.87, 39.17], [7.66, 5.87, 36.32], [6.82, 3.35, 36.32], [6.84, 3.39, 33.55], [7.65, 5.92, 33.42], [7.63, 5.92, 30.47], [6.85, 3.45, 30.75], [0.12, 0.01, 50.37], [0.96, 2.54, 50.75], [0.98, 2.52, 47.93], [0.14, 8.41, 47.63], [0.1, 8.39, 44.86], [0.94, 2.51, 44.86], [0.94, 2.51, 42.01], [0.1, 8.39, 42.01], [0.1, 8.39, 39.17], [0.94, 2.51, 39.17], [0.94, 2.51, 36.32], [0.1, 8.39, 36.32], [0.12, 8.39, 33.46], [0.94, 2.49, 33.41], [0.98, 2.5, 30.51], [0.13, 8.4, 30.46], [3.48, 1.7, 50.37], [4.32, 4.22, 50.75], [4.34, 4.2, 47.93], [3.5, 1.68, 47.63], [3.46, 1.67, 44.86], [4.3, 4.19, 44.86], [4.3, 4.19, 42.01], [3.46, 1.67, 42.01], [3.46, 1.67, 39.17], [4.3, 4.19, 39.17], [4.3, 4.19, 36.32], [3.46, 1.67, 36.32], [3.47, 1.63, 33.54], [4.29, 4.15, 33.43], [4.29, 4.18, 30.52], [3.56, 1.61, 30.74], [5.16, 6.74, 50.37], [6.0, 0.86, 50.75], [6.02, 0.84, 47.93], [5.18, 6.73, 47.63], [5.14, 6.71, 44.86], [5.98, 0.82, 44.86], [5.98, 0.82, 42.01], [5.14, 6.71, 42.01], [5.14, 6.71, 39.17], [5.98, 0.82, 39.17], [5.98, 0.82, 36.32], [5.14, 6.71, 36.32], [5.11, 6.71, 33.57], [6.03, 0.83, 33.46], [6.05, 0.84, 30.64], [5.04, 6.72, 30.81], [1.8, 5.06, 50.37], [2.64, 7.58, 50.75], [2.66, 7.57, 47.93], [1.82, 5.04, 47.63], [1.78, 5.03, 44.86], [2.62, 7.55, 44.86], [2.62, 7.55, 42.01], [1.78, 5.03, 42.01], [1.78, 5.03, 39.17], [2.62, 7.55, 39.17], [2.62, 7.55, 36.32], [1.78, 5.03, 36.32], [1.76, 5.03, 33.55], [2.59, 7.55, 33.43], [2.65, 7.53, 30.17], [1.76, 4.97, 30.78]], "largest_force_eV_per_A": 0.053}, "run_times": ["structure search with the learned potential PET-MAD and D3 (144 atoms): 148 s on 16 vCPUs (Intel Xeon).", "r²SCAN+rVV10 potentials and edges of a bulk crystal in our DFT code, 2 runs (2 atoms): 3 to 7 s each on 16 vCPUs (AMD EPYC, Intel Xeon).", "HSE06 band edges of a bulk crystal in our DFT code, 2 runs (2 atoms): 5 to 9 s each on 16 vCPUs (AMD EPYC, Intel Xeon).", "r²SCAN+rVV10 relaxation of a slab in our DFT code, 3 runs (64 to 144 atoms): 92 to 894 s each on 16 vCPUs (Intel Xeon).", "r²SCAN+rVV10 single point of a slab in our DFT code (144 atoms): 304 s on 60 vCPUs (Intel Xeon).", "r²SCAN+rVV10 single point of a slab in our DFT code, 2 runs (64 to 80 atoms): 168 to 173 s each on 16 vCPUs (Intel Xeon)."]}